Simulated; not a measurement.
{"film": "amorphous In–Ga–Zn oxide (In:Ga:Zn = 3:1:1)", "defect": "an oxygen vacancy", "series": "Oxygen vacancies in amorphous In–Ga–Zn oxide (In:Ga:Zn = 3:1:1), from site to site", "method": "Plane-wave PAW DFT in our DFT code, at the one k-point (¼, ¼, ¼) and at the film's own fixed lattice. r²SCAN found the structures, with the middle of a smooth cutoff at 330 eV in the searches and then at 540 eV. HSE06, DD-PBE0 and HISS are single points at those structures, at 510 eV. DD-PBE0 has 1/ε∞ = 0.26 of exact exchange, by the film's calculated ε∞, and HISS is a double range-separated hybrid. An even number of electrons was relaxed without spin, and then tested for a lower magnetic state in r²SCAN, but in the hybrids only at saddles with a narrow gap. \"HSE06, relaxed\" is no single point, but has each structure converged again in HSE06. At each charge DFT relaxed starting structures about the site, and for a full shell that stayed there a learned potential proposed more. The lowest form at the site was taken, which needn't be the lowest in the cell. Where hops were searched, it then settled, step by step, into any lower minimum that it reaches with its electrons kept, either over less than 0.2 eV or, if that minimum is no hop away, by a way no higher than its lowest hop. Values are for the settled form unless they say otherwise. A vacancy lies at that O site of the perfect film which is left over when all O are matched to those by the least movement, so it can move while trapped electrons stay on some of the same metals. An ionised one often settles at another site, and its main level then includes that move. Annealing, which wasn't done, would let an ionised one find lower sites and the glass close up further about it, and so raise its levels. A hop moves an O or H by over 1.5 Å to another site, or changes what an H is bonded to. It keeps any trapped electrons at every minimum and saddle on its way, and in r²SCAN has a barrier back of at least 0.15 eV. Its barrier is r²SCAN's highest saddle over the start, with no zero-point energy or correction for images. Where it has several, those within 0.1 eV of that one were tested too, and some lower ones, as where its prefactor is large. Its rate adds the waiting time over any of them that lengthens the wait by a quarter or more in some method. An untested one may still be the slowest. A rate is along that one way, and counts no time in any minimum but the start. A hop's end may fall further. A single hop may be undone, so these aren't the activation energies of diffusion. Climbing-image nudged elastic bands (NEBs) ran towards the likeliest neighbouring minima. A saddle was sought at each hump, and any that converged was relaxed down both sides, until saddles, or NEBs with no hump, joined the two ends, or a few rounds had run. The lowest hops found are given, with each sort of end in turn. Rates are from harmonic transition-state theory with quantum modes and no thermal expansion, times Skodje and Truhlar's tunnelling factor for a parabolic barrier. A prefactor is one saddle's rate divided by exp(−barrier/kT), so it includes the zero-point energy, which the barrier leaves out. Every method's rate has r²SCAN's prefactor, in which any other mode within 15 cm⁻¹ of zero counts as 15. The modes are the whole cell's, at the lower cutoff. Structures and charges are r²SCAN's. In, Ga and Zn count as bonded to O within 2.65, 2.35 and 2.5 Å, and to H within 2.45, 2.2 and 2.25. A bond to O is broken or made if it passes that by 0.15 Å on both sides. Coordinates are in Å from the O, the vacant site, the H or the middle of two H.", "film's_making": "The film is modelled by 8 cubic, periodic and stoichiometric cells of 168 atoms, with no surface and no hydrogen of their own. A learned potential cooled each from a melt, at 10 K/ps from 1,900 to 700 K, at no pressure. r²SCAN relaxed the cells to zero pressure, though a cube keeps a shear stress of about 1 GPa, and aged them: it put a vacancy (neutral, and +2) or a proton at each O, or a hydride beside each metal atom, relaxed, undid that and relaxed again, and kept any form that was over 0.04 eV lower with no O–O or metal–metal bond. A wider search can still find lower ones. A sputtered or ALD film isn't made so, and its structure may differ.", "known_errors": "At 34 sites r²SCAN's search was repeated with twice the effort and another seed. Of their 50 lowest barriers, 37 stayed within 0.05 eV. The rest moved by a median of 24%, and three several-fold, mostly as the defect began in another form. At the full cutoff and with opposite finite differences, 12 hops' r²SCAN prefactors moved by 0.08 of a decade (root mean square; 20%), but the harmonic approximation itself wasn't tested. Converged again in cells eight times as large, in r²SCAN at the lower cutoff, 61 barriers moved by 0.10 eV (root mean square; 12% of their mean), and most where the defect rearranges the film widely. Nine more had saddles whose filled level lay over r²SCAN's conduction edge or within 0.3 eV of it, and at least four of those ionised. Even with their electrons kept at the defect, the nine fell by 25% on average (17% in HSE06 at those structures), and two by over 75%. At the same structures, 31 r²SCAN barriers differed in VASP by 0.05 eV (root mean square; 6%). Against the RPA at the same structures, 36 barriers of defects with H were on average 12% lower in r²SCAN, and 7 to 8% in HSE06 and DD-PBE0, while HISS's scattered by 12%. For 24 of bare vacancies, the root mean square difference was 5% in HSE06 and DD-PBE0, 10% in r²SCAN and 14% in HISS. ", "lab_check": "We found no measured barrier or rate that is known to be this defect's, so these values are unchecked. Models of films' anneals and transistors' drift that were built on like calculations have missed their tests against measurements.", "cell": {"atoms": "In42 Ga14 Zn14 O98", "side_Å": 13.04, "film's_density_g/cm³": 6.27}, "site": "cell 6, site 158 (In2Ga), an O that was chosen at random, apart from its cell's others", "charges": [{"charge": "+2", "start": {"vacant_O_site_in_the_perfect_film,_which_isn't_the_chosen_one": {"its_metals_(and_how_many_O_each_has)": "Zn at 1.93 Å (4 O), In at 2.12 Å (5 O), In at 2.16 Å (5 O), In at 2.20 Å (5 O)", "Bader_charge_e": -1.27, "electron's_potential_energy_over_the_mean_at_O_eV": -0.13}}, "search": "10 relaxations at neighbouring places, 18 NEBs and 15 saddles", "hops": [{"hop": "the vacancy moves", "saddles_on_the_way": 1, "film's_change": {"furthest_move": "O by 1.82 Å", "move_over_0.5_Å": "3 O, 1 In and 1 Zn", "bonds_broken": "2 In–O and 1 Zn–O", "bonds_made": "2 In–O and 1 Ga–O"}, "saddle": {"its_unstable_mode_moves_most": "O", "moving_O's_metals": "Zn at 1.86 Å (4 O), In at 2.13 Å (5 O), In at 2.52 Å (6 O)", "atoms_within_3.5_Å_of_the_moving_O_xyz": "O 0.00 0.00 0.00; Zn -1.28 0.50 1.25; In 0.98 1.45 -1.21; In -1.88 0.59 -1.56; Zn 2.27 0.24 1.21; O -0.94 2.34 -1.09; O 0.15 0.40 -2.91; O 2.16 2.01 0.56; O 0.12 -2.64 -1.80; O -3.19 0.75 0.22; O -1.64 -0.65 2.80; O 0.82 -2.86 1.69; O 3.28 -1.03 0.09", "imaginary_wavenumber_cm⁻¹": 132}, "end": {"metals_about_the_emptied_site": "InZn2"}, "end_over_the_start_eV": {"r²SCAN": 0.39, "HSE06": 0.33, "DD-PBE0": 0.33, "HISS": 0.27, "HSE06, relaxed": 0.32}, "barrier_eV": {"r²SCAN": 0.64, "HSE06": 0.69, "DD-PBE0": 0.7, "HISS": 0.77, "HSE06, relaxed": 0.68}, "barrier's_range_across_methods": {"eV": 0.13, "percent_of_their_mean": 18}, "zero-point_change_eV": -0.01, "rates": {"100 °C": {"prefactor_THz": 7.3, "log10_of_the_rate_per_second": {"r²SCAN": 4.2, "HSE06": 3.6, "DD-PBE0": 3.5, "HISS": 2.5, "HSE06, relaxed": 3.7}, "range_in_decades": 1.7}, "250 °C": {"prefactor_THz": 7.3, "log10_of_the_rate_per_second": {"r²SCAN": 6.7, "HSE06": 6.2, "DD-PBE0": 6.2, "HISS": 5.5, "HSE06, relaxed": 6.3}, "range_in_decades": 1.2}, "400 °C": {"prefactor_THz": 7.3, "log10_of_the_rate_per_second": {"r²SCAN": 8.1, "HSE06": 7.7, "DD-PBE0": 7.7, "HISS": 7.1, "HSE06, relaxed": 7.8}, "range_in_decades": 1.0}}}, {"hop": "the vacancy moves", "saddles_on_the_way": 1, "at_the_highest": "a rearrangement on the way", "film's_change": {"furthest_move": "O by 1.67 Å", "move_over_0.5_Å": "2 O", "bonds_broken": "1 In–O and 1 Zn–O", "bonds_made": "1 In–O and 1 Zn–O"}, "saddle": {"its_unstable_mode_moves_most": "O", "moving_O's_metals": "Ga at 1.83 Å (4 O), In at 2.02 Å (5 O), In at 2.07 Å (5 O)", "atoms_within_3.5_Å_of_the_moving_O_xyz": "O 0.00 0.00 0.00; Ga 0.29 1.51 1.00; In 0.65 0.08 -1.91; In -0.52 -1.99 0.22; O 1.07 -1.90 -1.33; Zn 2.49 -0.62 0.53; O 2.01 1.06 1.50; O -1.31 1.57 1.85; O 0.68 2.90 -0.12; O -1.47 0.69 -2.52; O -2.55 -1.60 -0.22; O 2.58 1.01 -1.53; O -0.65 -2.24 2.25", "imaginary_wavenumber_cm⁻¹": 113}, "end": {"metals_about_the_emptied_site": "In3"}, "end_over_the_start_eV": {"r²SCAN": 0.48, "HSE06": 0.53, "DD-PBE0": 0.53, "HISS": 0.56, "HSE06, relaxed": 0.53}, "barrier_eV": {"r²SCAN": 0.65, "HSE06": 0.67, "DD-PBE0": 0.67, "HISS": 0.69, "HSE06, relaxed": 0.68}, "barrier's_range_across_methods": {"eV": 0.05, "percent_of_their_mean": 7}, "zero-point_change_eV": 0.0, "rates": {"100 °C": {"prefactor_THz": 12.0, "log10_of_the_rate_per_second": {"r²SCAN": 4.4, "HSE06": 4.0, "DD-PBE0": 4.0, "HISS": 3.7, "HSE06, relaxed": 3.9}, "range_in_decades": 0.7}, "250 °C": {"prefactor_THz": 13.0, "log10_of_the_rate_per_second": {"r²SCAN": 6.9, "HSE06": 6.6, "DD-PBE0": 6.6, "HISS": 6.4, "HSE06, relaxed": 6.6}, "range_in_decades": 0.5}, "400 °C": {"prefactor_THz": 13.0, "log10_of_the_rate_per_second": {"r²SCAN": 8.3, "HSE06": 8.1, "DD-PBE0": 8.1, "HISS": 7.9, "HSE06, relaxed": 8.0}, "range_in_decades": 0.4}}}, {"hop": "the vacancy moves", "saddles_on_the_way": 1, "at_the_highest": "a rearrangement on the way", "film's_change": {"furthest_move": "O by 1.58 Å", "move_over_0.5_Å": "5 O, 1 Zn, 1 Ga and 1 In", "bonds_broken": "4 In–O and 1 Zn–O", "bonds_made": "4 In–O and 1 Zn–O"}, "saddle": {"its_unstable_mode_moves_most": "O", "moving_O's_metals": "Ga at 1.85 Å (4 O), In at 2.06 Å (4 O)", "atoms_within_3.5_Å_of_the_moving_O_xyz": "O 0.00 0.00 0.00; Ga -0.04 -1.39 1.22; In 0.13 0.28 -2.04; O -2.65 -0.03 -0.86; In -2.23 1.66 0.29; O -1.77 -1.25 1.84; O 2.88 -0.14 1.04; In 2.63 -1.45 -0.84; O 2.20 0.12 -2.22; O 0.46 2.19 2.27; O 0.19 -3.15 0.51; O 1.07 -1.36 2.71; Ga -3.03 -1.22 0.53; Zn 0.77 3.22 0.57; O -0.08 -1.50 -3.15; O -0.87 1.95 -2.76", "imaginary_wavenumber_cm⁻¹": 104}, "end": {"metals_about_the_emptied_site": "InGa2"}, "end_over_the_start_eV": {"r²SCAN": 0.1, "HSE06": 0.18, "DD-PBE0": 0.19, "HISS": 0.33, "HSE06, relaxed": 0.18}, "barrier_eV": {"r²SCAN": 0.73, "HSE06": 0.86, "DD-PBE0": 0.87, "HISS": 1.05, "HSE06, relaxed": 0.87}, "barrier's_range_across_methods": {"eV": 0.33, "percent_of_their_mean": 37}, "zero-point_change_eV": -0.06, "rates": {"100 °C": {"prefactor_THz": 51.0, "log10_of_the_rate_per_second": {"r²SCAN": 3.9, "HSE06": 2.1, "DD-PBE0": 1.9, "HISS": -0.5, "HSE06, relaxed": 1.9}, "range_in_decades": 4.4}, "250 °C": {"prefactor_THz": 41.0, "log10_of_the_rate_per_second": {"r²SCAN": 6.6, "HSE06": 5.3, "DD-PBE0": 5.2, "HISS": 3.5, "HSE06, relaxed": 5.2}, "range_in_decades": 3.1}, "400 °C": {"prefactor_THz": 37.0, "log10_of_the_rate_per_second": {"r²SCAN": 8.1, "HSE06": 7.1, "DD-PBE0": 7.0, "HISS": 5.7, "HSE06, relaxed": 7.0}, "range_in_decades": 2.4}}}]}, {"charge": "0", "start": {"vacant_O_site_in_the_perfect_film": {"its_metals_(and_how_many_O_each_has)": "Ga at 1.87 Å (4 O), In at 2.09 Å (5 O), In at 2.16 Å (5 O)", "Bader_charge_e": -1.3, "electron's_potential_energy_over_the_mean_at_O_eV": -0.23}, "trapped_electrons": {"of_the_highest_filled_level": "In with 4 O has 15% (and gains 0.55 e), Ga with 3 O has 14% (and gains 0.50 e)", "closest_of_those_metals": "In–Ga at 2.76 Å, against 3.26 in the perfect film"}}, "search": "14 relaxations at neighbouring places, 12 NEBs and 15 saddles", "ionising": "It can give electrons to the conduction band. In r²SCAN the lowest such way found has its top 0.72 eV over the start. That is only an upper bound, and has no rate, since the band lies well over its true edge at this k-point. That way is lower than any hop that was found at this charge, so in r²SCAN it would probably ionise first.", "hops": [{"hop": "the vacancy moves", "saddles_on_the_way": 1, "film's_change": {"furthest_move": "O by 3.20 Å", "move_over_0.5_Å": "3 O and 1 In", "bonds_broken": "3 In–O and 1 Ga–O", "bonds_made": "1 In–O and 1 Ga–O"}, "saddle": {"its_unstable_mode_moves_most": "O", "moving_O's_metals": "In at 2.04 Å (4 O), In at 2.06 Å (5 O), In at 2.13 Å (5 O)", "atoms_within_3.5_Å_of_the_moving_O_xyz": "O 0.00 0.00 0.00; In 1.94 0.60 -0.15; In -1.97 -0.32 -0.53; In 0.32 -1.37 1.60; O -1.75 -1.31 1.34; O 2.38 -1.43 0.64; O -1.78 1.21 -2.02; O 2.05 0.82 -2.22; O -1.72 -2.14 -1.55; In -1.48 2.79 -0.44; Ga 1.54 1.76 2.22; O 0.30 2.99 -1.41; O 0.21 -3.39 0.74; O -2.52 2.05 1.29", "imaginary_wavenumber_cm⁻¹": 82}, "end": {"trapped_electrons": {"of_the_highest_filled_level": "In with 4 O has 19% (and gains 0.63 e), In with 4 O has 15% (and gains 0.47 e)", "closest_of_those_metals": "In–In at 2.76 Å, against 3.17 in the perfect film"}, "metals_about_the_emptied_site": "In3"}, "end_over_the_start_eV": {"r²SCAN": -0.48, "HSE06": -0.63, "DD-PBE0": -0.65, "HISS": -0.9, "HSE06, relaxed": -0.62}, "barrier_eV": {"r²SCAN": 1.32, "HSE06": 1.48, "DD-PBE0": 1.51, "HISS": 1.7, "HSE06, relaxed": 1.48}, "barrier's_range_across_methods": {"eV": 0.38, "percent_of_their_mean": 25}, "zero-point_change_eV": -0.05, "rates": {"100 °C": {"prefactor_THz": 110.0, "log10_of_the_rate_per_second": {"HSE06": -5.9, "DD-PBE0": -6.4, "HISS": -8.9, "HSE06, relaxed": -5.9}, "range_in_decades": 3.0}, "250 °C": {"prefactor_THz": 95.0, "log10_of_the_rate_per_second": {"HSE06": -0.3, "DD-PBE0": -0.6, "HISS": -2.4, "HSE06, relaxed": -0.2}, "range_in_decades": 2.1}, "400 °C": {"prefactor_THz": 90.0, "log10_of_the_rate_per_second": {"HSE06": 2.9, "DD-PBE0": 2.6, "HISS": 1.2, "HSE06, relaxed": 2.9}, "range_in_decades": 1.7}}, "notes": ["At the saddle, in r²SCAN, the highest filled level lies over the conduction edge or within 0.3 eV of it, so in a larger cell the band may take its electrons."]}, {"hop": "the vacancy moves", "saddles_on_the_way": 1, "film's_change": {"furthest_move": "O by 2.70 Å", "move_over_0.5_Å": "1 O", "bonds_broken": "2 In–O and 1 Ga–O", "bonds_made": "1 In–O and 1 Ga–O"}, "saddle": {"its_unstable_mode_moves_most": "O", "moving_O's_metals": "In at 2.04 Å (5 O), In at 2.04 Å (4 O), In at 2.37 Å (5 O)", "atoms_within_3.5_Å_of_the_moving_O_xyz": "O 0.00 0.00 0.00; In -1.66 0.26 -1.15; In 1.00 -1.39 1.11; In 2.02 0.57 -1.10; Ga 1.69 2.03 1.25; O -0.76 1.55 -2.41; O 2.81 -1.15 0.21; O 0.14 2.05 2.26; O 0.41 -3.05 -0.06; O -1.79 -1.66 -2.17; O -2.27 2.35 0.35; O 2.10 -1.20 -2.26; O 0.68 -1.42 3.09; Ga -1.02 -3.07 -1.25", "imaginary_wavenumber_cm⁻¹": 144}, "end": {"trapped_electrons": {"of_the_highest_filled_level": "In with 3 O has 16% (and gains 0.56 e), In with 5 O has 14% (and gains 0.49 e), In with 4 O has 5% (and gains 0.18 e)", "closest_of_those_metals": "In–In at 3.06 Å, against 3.52 in the perfect film"}, "metals_about_the_emptied_site": "In3"}, "end_over_the_start_eV": {"r²SCAN": -0.11, "HSE06": -0.16, "DD-PBE0": -0.17, "HISS": -0.26, "HSE06, relaxed": -0.16}, "barrier_eV": {"r²SCAN": 1.89, "HSE06": 2.11, "DD-PBE0": 2.18, "HISS": 2.46}, "barrier's_range_across_methods": {"eV": 0.57, "percent_of_their_mean": 26}, "zero-point_change_eV": -0.06, "rates": {"100 °C": {"prefactor_THz": 530.0, "log10_of_the_rate_per_second": {"HSE06": -13.8, "DD-PBE0": -14.7, "HISS": -18.5}, "range_in_decades": 4.7}, "250 °C": {"prefactor_THz": 450.0, "log10_of_the_rate_per_second": {"HSE06": -5.7, "DD-PBE0": -6.3, "HISS": -9.0}, "range_in_decades": 3.3}, "400 °C": {"prefactor_THz": 420.0, "log10_of_the_rate_per_second": {"HSE06": -1.2, "DD-PBE0": -1.7, "HISS": -3.8}, "range_in_decades": 2.6}}, "notes": ["At the saddle, in r²SCAN, the highest filled level lies over the conduction edge or within 0.3 eV of it, so in a larger cell the band may take its electrons.", "At the saddle, relaxing in HSE06 led to another structure, with a move of 0.9 Å, so that has no value."]}]}], "note_on_the_runs": "A run of rough relaxations has up to four, with the time of all and the steps of the longest.", "run_times": ["rough r²SCAN relaxations of a search, in our DFT code, 7 runs (167 atoms): 166 to 538 s each on 8 vCPUs (AMD EPYC).", "rough r²SCAN bands, with their saddles and descents, in our DFT code, 30 runs (167 atoms): 148 to 1,896 s each on 8 vCPUs (AMD EPYC, Intel Xeon).", "r²SCAN saddle search and single point, in our DFT code, 6 runs (167 atoms): 206 to 491 s each on 8 vCPUs (AMD EPYC, Intel Xeon).", "single points in HSE06, DD-PBE0, HISS, with the search for lower states, in our DFT code, 8 runs (167 atoms): 38 to 145 s each on one H200.", "HSE06 saddle search and single point, in our DFT code, 4 runs (167 atoms): 30 to 53 s each on one H200.", "r²SCAN relaxation and single point, in our DFT code, 5 runs (167 atoms): 263 to 328 s each on 8 vCPUs (AMD EPYC, Intel Xeon).", "HSE06 relaxation and single point, in our DFT code, 4 runs (167 atoms): 21 to 29 s each on one H200.", "the whole cell's rough r²SCAN force constants, by finite differences, in our DFT code, 6 runs (167 atoms): 178 to 220 s each on one H200.", "single points in HSE06, DD-PBE0, HISS, with the search for lower states, in our DFT code, 2 runs (167 atoms): 50 to 108 s each on one H100.", "HSE06 saddle search and single point, in our DFT code (167 atoms): 46 s on one H100.", "HSE06 relaxation and single point, in our DFT code (167 atoms): 50 s on one H100.", "the whole cell's rough r²SCAN force constants, by finite differences, in our DFT code (167 atoms): 253 s on one H100."]}